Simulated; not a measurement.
{"series": "Al2Ti (space group Cmmm) with any excess held in solution", "what_changes": "the composition", "about": "These values are gathered from the members' own records, and the series may have further members that aren't given here. A pair of members is compared in the methods that have both. The methods disagree on it if two put it in opposite orders, each by more than any stated margin, and it's otherwise too close to tell if one is within that margin. Signs are counted likewise. A percentage is null where the mean size is within the margin. Agreement between methods doesn't show that they're right.", "quantities": [{"quantity": "the activation energy for carrying Al through the bulk, in the direction where it's least, in eV", "methods_and_checks": ["Plane-wave DFT, on the structures of each member's meta-GGA, which began from a learned potential's search. PBEsol and RPBE are single points. An activation energy is the slope of the net transport's Arrhenius plot at 300 °C, with dilute defects in equilibrium, and includes their formation. In a compound a tracer's can be lower. This method missed its lab check. The main method differed from the measured values of 12 energies of vacancies' formation and migration by 12% on average; 5 elements' activation energies of self-diffusion by 3% on average; 5 elements' diffusion coefficients at high temperatures by a factor of 6.9 on average (all too low); 7 tracers' activation energies in compounds by 27% on average (5 too high); and 4 tracers' diffusion coefficients in compounds by a factor of 110 on average (all too low). Those are in Al, Co, Cu, Mo, MoSi2, Ni2Si, Ni3Al, NiAl, TiAl and W, and we found no firm value for Ru, Rh or Ir. Only the compounds' tracers were outside our limits. Compounds were taken as exactly stoichiometric, though a slight excess of one element can move their energies by more than these misses."], "members": [{"member": "0.2 at.% more Ti", "note": "For the Ti antisite with a vacancy: The search found other magnetic states, lower by up to 0.14 eV in r²SCAN. Their energies are used, but their structures weren't relaxed again. r²SCAN tends to overstate metals' magnetism.", "r²SCAN": 2.53, "PBEsol": 2.42, "RPBE": 2.21}, {"member": "stoichiometric", "note": "For the Ti vacancy: The search found other magnetic states, lower by up to 0.14 eV in r²SCAN. Their energies are used, but their structures weren't relaxed again. r²SCAN tends to overstate metals' magnetism. For the Ti antisite with a vacancy: The search found other magnetic states, lower by up to 0.14 eV in r²SCAN. Their energies are used, but their structures weren't relaxed again. r²SCAN tends to overstate metals' magnetism.", "r²SCAN": 2.91, "PBEsol": 2.79, "RPBE": 2.57}, {"member": "0.2 at.% more Al", "note": "For the Ti vacancy: The search found other magnetic states, lower by up to 0.14 eV in r²SCAN. Their energies are used, but their structures weren't relaxed again. r²SCAN tends to overstate metals' magnetism. For the Al antisite with a vacancy: From r²SCAN with 96 sites to r²SCAN with the 144 that are used, its barrier along b goes from 2.74 to 2.53 eV. That may come from the cell, or from a form or route that one search missed. The search found other magnetic states, lower by up to 0.16 eV in r²SCAN. Their energies are used, but their structures weren't relaxed again. r²SCAN tends to overstate metals' magnetism.", "r²SCAN": 3.02, "PBEsol": 3.03, "RPBE": 2.72}], "agreement": {"margin": 0.05, "all methods": {"on_each_member's_sign": {"agree": 3, "disagree": 0}, "on_each_pair's_order": {"agree": 3, "disagree": 0}}, "PBEsol against r²SCAN": {"on_each_member's_sign": {"agree": 3, "disagree": 0}, "on_each_pair's_order": {"agree": 3, "disagree": 0}, "mean_difference": -0.0733, "mean_absolute_difference_as_percent_of_the_mean_size": 2.8, "mean_absolute_difference_in_changes_between_members_as_percent_of_their_mean_size": 26.5}, "RPBE against r²SCAN": {"on_each_member's_sign": {"agree": 3, "disagree": 0}, "on_each_pair's_order": {"agree": 3, "disagree": 0}, "mean_difference": -0.32, "mean_absolute_difference_as_percent_of_the_mean_size": 11.3, "mean_absolute_difference_in_changes_between_members_as_percent_of_their_mean_size": 8.2}}}, {"quantity": "the activation energy for carrying Ti through the bulk, in the direction where it's least, in eV", "methods_and_checks": ["Plane-wave DFT, on the structures of each member's meta-GGA, which began from a learned potential's search. PBEsol and RPBE are single points. An activation energy is the slope of the net transport's Arrhenius plot at 300 °C, with dilute defects in equilibrium, and includes their formation. In a compound a tracer's can be lower. This method missed its lab check. The main method differed from the measured values of 12 energies of vacancies' formation and migration by 12% on average; 5 elements' activation energies of self-diffusion by 3% on average; 5 elements' diffusion coefficients at high temperatures by a factor of 6.9 on average (all too low); 7 tracers' activation energies in compounds by 27% on average (5 too high); and 4 tracers' diffusion coefficients in compounds by a factor of 110 on average (all too low). Those are in Al, Co, Cu, Mo, MoSi2, Ni2Si, Ni3Al, NiAl, TiAl and W, and we found no firm value for Ru, Rh or Ir. Only the compounds' tracers were outside our limits. Compounds were taken as exactly stoichiometric, though a slight excess of one element can move their energies by more than these misses."], "members": [{"member": "0.2 at.% more Ti", "note": "For the Ti antisite with a vacancy: The search found other magnetic states, lower by up to 0.14 eV in r²SCAN. Their energies are used, but their structures weren't relaxed again. r²SCAN tends to overstate metals' magnetism.", "r²SCAN": 2.58, "PBEsol": 2.47, "RPBE": 2.26}, {"member": "stoichiometric", "note": "For the Ti vacancy: The search found other magnetic states, lower by up to 0.14 eV in r²SCAN. Their energies are used, but their structures weren't relaxed again. r²SCAN tends to overstate metals' magnetism. For the Ti antisite with a vacancy: The search found other magnetic states, lower by up to 0.14 eV in r²SCAN. Their energies are used, but their structures weren't relaxed again. r²SCAN tends to overstate metals' magnetism.", "r²SCAN": 3.81, "PBEsol": 3.76, "RPBE": 3.46}, {"member": "0.2 at.% more Al", "note": "For the Ti vacancy: The search found other magnetic states, lower by up to 0.14 eV in r²SCAN. Their energies are used, but their structures weren't relaxed again. r²SCAN tends to overstate metals' magnetism. For the Al antisite with a vacancy: From r²SCAN with 96 sites to r²SCAN with the 144 that are used, its barrier along b goes from 2.74 to 2.53 eV. That may come from the cell, or from a form or route that one search missed. The search found other magnetic states, lower by up to 0.16 eV in r²SCAN. Their energies are used, but their structures weren't relaxed again. r²SCAN tends to overstate metals' magnetism.", "r²SCAN": 2.86, "PBEsol": 2.91, "RPBE": 2.61}], "agreement": {"margin": 0.05, "all methods": {"on_each_member's_sign": {"agree": 3, "disagree": 0}, "on_each_pair's_order": {"agree": 3, "disagree": 0}}, "PBEsol against r²SCAN": {"on_each_member's_sign": {"agree": 3, "disagree": 0}, "on_each_pair's_order": {"agree": 3, "disagree": 0}, "mean_difference": -0.0367, "mean_absolute_difference_as_percent_of_the_mean_size": 2.3, "mean_absolute_difference_in_changes_between_members_as_percent_of_their_mean_size": 13.0}, "RPBE against r²SCAN": {"on_each_member's_sign": {"agree": 3, "disagree": 0}, "on_each_pair's_order": {"agree": 3, "disagree": 0}, "mean_difference": -0.307, "mean_absolute_difference_as_percent_of_the_mean_size": 9.9, "mean_absolute_difference_in_changes_between_members_as_percent_of_their_mean_size": 8.1}}}, {"quantity": "the activation energy for carrying whole formula units through the bulk, in the direction where it's least, in eV", "methods_and_checks": ["Plane-wave DFT, on the structures of each member's meta-GGA, which began from a learned potential's search. PBEsol and RPBE are single points. An activation energy is the slope of the net transport's Arrhenius plot at 300 °C, with dilute defects in equilibrium, and includes their formation. In a compound a tracer's can be lower. This method missed its lab check. The main method differed from the measured values of 12 energies of vacancies' formation and migration by 12% on average; 5 elements' activation energies of self-diffusion by 3% on average; 5 elements' diffusion coefficients at high temperatures by a factor of 6.9 on average (all too low); 7 tracers' activation energies in compounds by 27% on average (5 too high); and 4 tracers' diffusion coefficients in compounds by a factor of 110 on average (all too low). Those are in Al, Co, Cu, Mo, MoSi2, Ni2Si, Ni3Al, NiAl, TiAl and W, and we found no firm value for Ru, Rh or Ir. Only the compounds' tracers were outside our limits. Compounds were taken as exactly stoichiometric, though a slight excess of one element can move their energies by more than these misses."], "members": [{"member": "0.2 at.% more Ti", "note": "For the Ti antisite with a vacancy: The search found other magnetic states, lower by up to 0.14 eV in r²SCAN. Their energies are used, but their structures weren't relaxed again. r²SCAN tends to overstate metals' magnetism.", "r²SCAN": 2.57, "PBEsol": 2.47, "RPBE": 2.26}, {"member": "stoichiometric", "note": "For the Ti vacancy: The search found other magnetic states, lower by up to 0.14 eV in r²SCAN. Their energies are used, but their structures weren't relaxed again. r²SCAN tends to overstate metals' magnetism. For the Ti antisite with a vacancy: The search found other magnetic states, lower by up to 0.14 eV in r²SCAN. Their energies are used, but their structures weren't relaxed again. r²SCAN tends to overstate metals' magnetism.", "r²SCAN": 3.81, "PBEsol": 3.75, "RPBE": 3.46}, {"member": "0.2 at.% more Al", "note": "For the Ti vacancy: The search found other magnetic states, lower by up to 0.14 eV in r²SCAN. Their energies are used, but their structures weren't relaxed again. r²SCAN tends to overstate metals' magnetism. For the Al antisite with a vacancy: From r²SCAN with 96 sites to r²SCAN with the 144 that are used, its barrier along b goes from 2.74 to 2.53 eV. That may come from the cell, or from a form or route that one search missed. The search found other magnetic states, lower by up to 0.16 eV in r²SCAN. Their energies are used, but their structures weren't relaxed again. r²SCAN tends to overstate metals' magnetism.", "r²SCAN": 3.05, "PBEsol": 3.03, "RPBE": 2.73}], "agreement": {"margin": 0.05, "all methods": {"on_each_member's_sign": {"agree": 3, "disagree": 0}, "on_each_pair's_order": {"agree": 3, "disagree": 0}}, "PBEsol against r²SCAN": {"on_each_member's_sign": {"agree": 3, "disagree": 0}, "on_each_pair's_order": {"agree": 3, "disagree": 0}, "mean_difference": -0.06, "mean_absolute_difference_as_percent_of_the_mean_size": 1.9, "mean_absolute_difference_in_changes_between_members_as_percent_of_their_mean_size": 6.5}, "RPBE against r²SCAN": {"on_each_member's_sign": {"agree": 3, "disagree": 0}, "on_each_pair's_order": {"agree": 3, "disagree": 0}, "mean_difference": -0.327, "mean_absolute_difference_as_percent_of_the_mean_size": 10.4, "mean_absolute_difference_in_changes_between_members_as_percent_of_their_mean_size": 3.2}}}]}